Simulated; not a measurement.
{"reaction": "WBr4I + HI → WBr3I2 + HBr", "what": "Protolysis in the gas: the I of HI takes the place of Br on W, and that leaves with its H.", "about": "One reaction of two uncharged molecules in the gas. The first is a precursor for atomic layer or chemical vapour deposition, a fragment of one or the product of its earlier exchanges, and the other a co-reactant, etchant, by-product or radical that it may meet. Such reactions run where doses overlap, and are only analogues of those on a surface. The reaction was listed by rule, so the same pair may react faster in another way, and its molecules may never have been made. Each is taken as a monomer, though some, such as BH3 and many of Al's, dimerise. Formulas show which atoms are joined, and no multiple bonds.", "method": {"program": "PySCF 2.15.1, in Gaussian basis sets with density fitting. Elements beyond Kr have scalar-relativistic core potentials, and lighter ones no relativity.", "search": "The learned potential OrbMol-v2 searched each molecule's shapes, conformers and spins. It sought the path from random guesses with the bonds half made, and by drawing the free molecules together, and followed each saddle down on both sides. Isomers of one complex are taken to interconvert freely.", "structures": "The lowest few forms of each molecule and the lowest path's saddles were relaxed in ωB97X-D3(BJ), in def2-TZVP with def2-SVP on C and H. So were that path's intermediates, and the reactants' complex and the deepest one where the potential binds them by over 34 kJ/mol, in one whole spin. That functional also gave the harmonic vibrations (by finite differences), the dipoles, the Mayer bond orders and the Hirshfeld charges, whose free atoms are spherical, spin-restricted Hartree–Fock ones.", "energies": "Single points on those structures in def2-TZVPD, with no counterpoise correction. ωB97M-V is the main method, and each molecule has the spin that is lowest in it. Open shells are unrestricted, and so is a singlet saddle, pair's complex or molecule with a partly filled d shell, where ωB97X-D3(BJ) finds that lower. Those states were tested for stability only in that functional, from which the others start. The d⁰ molecules of Cr, Ru and Os were tested too, unless a doubt says otherwise, but are taken as open shells only where all four functionals prefer that by 8 kJ/mol or more, since exact exchange favours it. Other singlet molecules are restricted and untested. r²SCAN has no exact exchange, and usually puts barriers too low. Spin–orbit coupling is left out, but for the levels of free O, OH and halogen atoms, which are from separate first-order PBE0 runs in our DFT code.", "CCSD(T)": "On restricted Hartree–Fock orbitals with a frozen core, in def2-TZVPP, plus MP2's change on going to def2-QZVPP. It isn't extrapolated to a complete basis. Transition metals' outer s and p shells, and the d shells of Ga to Br and In to I, are correlated in these valence bases with no counterpoise correction, which overbinds their saddles and complexes (by up to 26 kJ/mol, or 39%, in a few tests in MP2).", "thermal_terms": "Ideal gases at 1 bar, of rigid rotors with unscaled harmonic vibrations, each in one conformer. The entropy of modes under about 100 cm⁻¹ is damped by Grimme's formula. All the methods share these terms.", "rates": "Transition-state theory from the free reactants over each saddle, with Eckart's tunnelling. That is in series with their meeting, as hard spheres 5 Å across, and with the products' parting, by detailed balance with such a meeting (or for a single product, with its falling apart at kT/h). They're forward rates, in the limit of high pressure, with any complex in a steady state. An error of 10 kJ/mol changes one eightfold at 300 °C. The shared entropies' error can be tenfold too, and isn't in the spread."}, "known_errors": ["Against measurements on small molecules, ωB97M-V missed three of our five marks. Its reaction enthalpies are off by 7 kJ/mol on average (8%) in 27 cases with no transition metal, which passed, and by 20 (24%) in 14 with one, which missed. Its 16 rates of abstraction are off threefold on average, which passed. Its 12 other rates are off twentyfold, and their changes between like cases by 106%, which missed. The worst are its only two of transition metals: Ti(NMe2)4 with NH3 is ten million times too slow, for no known reason, and Fe(CO)4 with H2, which changes spin, 20,000 times too fast. Its 20 activation energies are off by 7 kJ/mol (42%), which missed. In that order CCSD(T), which lacks that Ti case, is off by 6%, 16%, elevenfold, eightfold and 21%. Four more cases have no calculated rate. Nearly all the rates are of silanes and germanes, and none is of Mo, W, Ru, Rh or Ir, nor of an exchange between centres, a silylation, an addition to an oxo or a transfer of O.", "In 47 random cases with a rate, most of them small, a separate search from other random starts gave one over ten times higher in 1 (2%), by 300,000 times, and over ten times lower in 2.", "DFT refines only the potential's lowest saddle for a stage, unless that fails. "], "molecules": {"WBr4I": {"spin": "doublet", "reacting_bonds": ["W–Br 2.37 Å, order 1.21"], "charges_e": ["W +0.35"], "dipole_D": 0.08, "symmetry_number": 2}, "HI": {"spin": "singlet", "reacting_bonds": ["H–I 1.61 Å, order 0.99"], "dipole_D": 0.51, "symmetry_number": 1}, "WBr3I2": {"spin": "doublet", "reacting_bonds": ["W–I 2.57 Å, order 1.25"], "charges_e": ["W +0.32"], "dipole_D": 0.69, "symmetry_number": 2}, "HBr": {"spin": "singlet", "reacting_bonds": ["H–Br 1.42 Å, order 0.99"], "dipole_D": 0.95, "symmetry_number": 1}}, "reaction_enthalpy_at_298_K_kJ_mol": {"ωB97M-V": 4.8, "PW6B95-D3(BJ)": 1.0, "PBE0-D3(BJ)": 1.5, "r²SCAN-D4": 6.6, "CCSD(T)": -2.1, "range": "8.7 kJ/mol, of values near zero", "signs": "differ"}, "of_which_zero_point_kJ_mol": 1.7, "reaction_entropy_at_298_K_J_mol_K": -5.3, "ωB97M-V_reaction_free_energy_at_1_bar_kJ_mol": {"100 °C": 6.8, "200 °C": 7.3, "300 °C": 7.7, "400 °C": 8.2}, "paths": [{"whole_spin": "doublet", "tries": 216, "path": "The lowest found. A lower one may exist.", "stages": [{"saddle_between": "the reactants' complex and the products' complex, by descents in DFT", "imaginary_mode_cm-1": "562i", "enthalpy_over_the_free_reactants_at_298_K_kJ_mol": {"ωB97M-V": 24.4, "PW6B95-D3(BJ)": 7.5, "PBE0-D3(BJ)": 2.1, "r²SCAN-D4": 7.8, "range": "22.3 kJ/mol, 213% of their mean size", "signs": "agree"}, "of_which_zero_point_kJ_mol": -2.9, "entropy_at_298_K_J_mol_K": -158.3, "parting": ["W–Br 2.65 Å, order 0.65", "H–I 1.85 Å, order 0.52"], "forming": ["W–I 2.85 Å, order 0.65", "H–Br 1.74 Å, order 0.40"], "charge_on_the_first_reactants_atoms_e": -0.04, "spin_on_them": 0.97, "structure_Å": "W 0.00 0.00 0.00; Br 0.47 -1.96 1.30; Br -0.16 2.28 -1.34; Br 1.06 -0.82 -2.00; Br -0.62 1.35 1.89; I -2.39 -0.68 -0.66; I 2.56 1.18 0.45; H 1.41 2.18 -0.61"}]}], "rates": {"°C": [100, 200, 300, 400], "log10_rate_constant_cm3_per_molecule_and_s": {"ωB97M-V": [-18.0, -17.2, -16.6, -16.1], "PW6B95-D3(BJ)": [-15.7, -15.3, -15.0, -14.8], "PBE0-D3(BJ)": [-14.9, -14.7, -14.5, -14.4], "r²SCAN-D4": [-15.7, -15.3, -15.0, -14.8], "range": [3.1, 2.5, 2.1, 1.7]}, "ωB97M-V_log10_chance_per_collision": [-8.4, -7.5, -7.0, -6.6], "ωB97M-V_limited_at_300_°C_by": "a saddle", "ωB97M-V_tunnelling_factor_at_the_highest_saddle": [1.2, 1.1, 1.1, 1.1]}, "doubts": ["An open 5d shell has strong spin–orbit coupling, which is left out, and can move these energies by tens of kJ/mol."], "run_times": ["search over shapes, conformers and spins, with the learned potential OrbMol-v2, 4 runs (2 to 6 atoms): 7 to 26 s each on 4 vCPUs (AMD EPYC, Intel Xeon).", "ωB97X-D3(BJ) relaxations and vibrations, and single points in four functionals, in PySCF, 2 runs (6 atoms): 7,452 to 11,639 s each on 16 vCPUs (AMD EPYC, Intel Xeon).", "ωB97X-D3(BJ) relaxations and vibrations, and single points in four functionals, in PySCF, 2 runs (2 atoms): 10 to 11 s each on 4 vCPUs (AMD EPYC).", "search for a reaction's path, with the learned potential OrbMol-v2, 2 runs (8 atoms): 225 to 332 s each on 16 vCPUs (AMD EPYC).", "ωB97X-D3(BJ) saddle search and vibrations, and single points in four functionals, in PySCF (8 atoms): 9,969 s on 16 vCPUs (Intel Xeon).", "CCSD(T) in a triple-zeta basis, and MP2 in that and a quadruple-zeta one, in PySCF, 2 runs (6 atoms): 14,693 to 14,726 s each on 32 vCPUs (AMD EPYC).", "CCSD(T) in a triple-zeta basis, and MP2 in that and a quadruple-zeta one, in PySCF, 2 runs (2 atoms): 5 to 6 s each on 4 vCPUs (AMD EPYC)."]}